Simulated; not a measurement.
{"material": "Pnma LaCrO₃(100) on R3c ZnSnO₃(11-20)", "family": "junctions of semiconductors and insulators", "design": {"substrate": "ZnSnO3", "film": "LaCrO3", "fit": 1}, "method": "One abrupt interface between two stoichiometric slabs in vacuum, at 0 K, with the film strained to the substrate. Indices are on the axes of each space group's standard setting. Each crystal was relaxed beforehand in r²SCAN+rVV10 in VASP. The learned potential PET-MAD ranked its faces and endings, and with D3 chose the arrangement, and but for magnetic metals and some other magnets set the film's thinning and inner displacements and each slab's far face, which DFT holds as they are. r²SCAN+rVV10 in our DFT code (PAW, 480 eV, dipole correction) relaxed up to 6 Å on each side of the interface, and the same atoms of each slab alone, for up to three pairs of endings. The values are those of the pair with the highest work of separation less the cost of its two cuts, which is the potential's less what the bare slabs gain in DFT. Band edges are those of the unstrained bulk crystals in HSE06, plus any spin–orbit shift from r²SCAN in VASP, lined up by the atoms' potentials in each slab's middle, and followed to the interface along any field there.", "check_against_measurements": {"summary": "The valence offsets were compared with published measurements on 103 pairs, whatever face was measured, and the conduction offsets on 40, many of them derived from measured gaps. They were 0.91 and 0.93 eV off (root mean square). Half of the valence offsets were within 0.38 eV, but 19 missed by over 1 eV, and the worst by 3.9 eV. Sorted afterwards, those with a face that is said to be made neutral by a partly filled plane, or with a warning of a field, did no better than predicting no change, and those with a gap of over 6 eV were about 1.2 eV off. The work and the dipole are unchecked. About a fifth of the library was added after this comparison: most of its magnets, ordered alloys and semimetals, every crystal of over 24 atoms, and those with Pr, Nd or a noble gas.", "properties": {"valence offset": {"bar": "missed, with a mean error in a change of 0.92 eV, against a bar of 0.35 and 1.76 for predicting no change", "least_change_taken_as_resolved": "0.95 eV"}, "conduction offset": {"bar": "missed, with a mean error in a change of 0.70 eV, against a bar of 0.35 and 1.42 for predicting no change", "least_change_taken_as_resolved": "0.95 eV"}}}, "known_limit": "Our DFT code often warns that a k-mesh, which is shifted off Γ, lacks the crystal's symmetry. For 107 bulk crystals with that warning, the HSE06 gaps were within 0.1 eV of VASP's. Its effect on the slabs is untested.", "warnings": ["HSE06 can miss a magnet's gap by over 1 eV. It makes those of iron(III)'s and chromium(III)'s oxides too wide, and those of manganese(II)'s compounds too narrow.", "Nothing tests how far the two crystals would react in time, or whether this interface could be grown. Other faces, endings or oxygen contents can give very different values."], "caution": "Some of these results are doubtful; see the notes after them.", "substrate": {"formula": "ZnSnO3", "space_group": "R3c", "lattice_lengths_A": [5.268, 5.268, 13.991], "face": "(11-20)", "cells_in_the_ending": 1, "outer_planes_before_relaxing": "O₃, Zn₂Sn₂ at 1.0 Å, O₃ at 1.9 Å, O₃ at 2.8 Å", "on_the_relaxed_bare_face": "each element's outermost atom lies at a depth of 0.0 Å for O, 0.9 Å for Zn and 1.1 Å for Sn", "hse06_gap_eV": 3.15, "r2scan_rvv10_gap_without_spin_orbit_coupling_eV": 1.97, "spin_orbit_coupling_included": true, "bare_ionisation_energy_eV": 8.79, "bare_electron_affinity_eV": 5.64}, "film": {"formula": "LaCrO3", "space_group": "Pnma", "lattice_lengths_A": [5.47, 7.74, 5.513], "face": "(100)", "cells_in_the_ending": 1, "outer_planes_before_relaxing": "O₂, La₂Cr₂O₂ at 1.5 Å, O₄ at 2.9 Å (the cut goes through a plane of O₄, and leaves it partly filled, with O₂)", "on_the_relaxed_bare_face": "each element's outermost atom lies at a depth of 0.0 Å for O, 1.0 Å for Cr and 1.0 Å for La", "space_group_note": "The group is that without the spins. The cell was relaxed in a magnetic order of lower symmetry.", "note": "The lattice lengths are the unstrained crystal's, and the bare levels the strained film's.", "hse06_gap_eV": 4.41, "r2scan_rvv10_gap_without_spin_orbit_coupling_eV": 2.45, "spin_orbit_coupling_included": false, "bare_ionisation_energy_eV": 6.51, "bare_electron_affinity_eV": 2.1}, "fit": "1 cell of LaCrO₃(100) on 1 of ZnSnO₃(11-20), with [001] along [1-10-1], in 42.6 Å² and 140 atoms; the film is strained by +3.9% and −4.0% in the plane and +0.2% along its normal", "values": {"valence_offset_eV": 0.74, "conduction_offset_eV": 2.0, "work_of_separation_J_per_m2": 3.02, "shortest_distance_across_A": 2.01, "interface_dipole_eV": -1.53, "alignment": "staggered (type II), with the lower conduction edge in ZnSnO₃ and the higher valence edge in LaCrO₃"}, "standard_errors": {"valence_offset_eV": 0.04, "conduction_offset_eV": 0.04}, "definitions": {"valence_offset_eV": "The film's valence edge less the substrate's.", "conduction_offset_eV": "The film's conduction edge less the substrate's.", "work_of_separation_J_per_m2": "The energy to part the interface into two relaxed slabs, with the film still strained.", "shortest_distance_across_A": "The shortest distance between an atom of the substrate and one of the film.", "interface_dipole_eV": "How far joining raises the film's levels against the substrate's, from where a common vacuum level puts them.", "standard_errors": "Rough allowances for tied endings, a field in a slab, charge in r²SCAN's bands or a semimetal's gap on the k-mesh. They aren't statistical, and leave out the method's own error."}, "search": ["the learned potential PET-MAD, with D3's dispersion, relaxed 32 placings of 2 pairs of endings, and has a work of separation of 2.85 J/m² for this one", "ZnSnO₃ ends, before relaxing and in one cell of its face, in O₃, Zn₂Sn₂ at 1.0 Å, O₃ at 1.9 Å, O₃ at 2.8 Å", "LaCrO₃ ends, before relaxing and in one cell of its face, in O₂, La₂Cr₂O₂ at 1.5 Å, O₄ at 2.9 Å (the cut goes through a plane of O₄, and leaves it partly filled, with O₂)", "the potential has no spin, and was given Ga in place of Cr"], "other_endings": ["in the same DFT with LaCrO₃ ending in O₂, La₂Cr₂O₂ at 1.2 Å, O₄ at 2.6 Å (the cut goes through a plane of O₄, and leaves it partly filled, with O₂), which ranks 0.02 J/m² behind: valence offset +0.67 eV, conduction offset +1.93 eV, dipole −1.54 eV and work of separation 3.02 J/m², with a bare ionisation energy of 6.57 eV for LaCrO₃ and Cr–O nearest across (its joined cell's furthest atom, of O, moved 2.23 Å; less sure, for a rearranged joined cell and a rearranged bare slab)", "another pair of endings ties with the first, in this ranking or in the potential's alone, so its values could have come first"], "bonding": "shortest distance across 2.01 Å (Cr–O, the film's atom first); contacts within 1.17 times their covalent radii and 0.7 Å of both atoms' shortest: Cr–O 4.7 per nm² at 2.01–2.03 Å, O–Zn 2.4 per nm² at 2.04 Å, O–Sn 4.7 per nm² at 2.04–2.09 Å, La–O 2.4 per nm² at 2.32 Å", "magnetism": ["bulk LaCrO₃ is antiferromagnetic, with 2.7 µB on Cr, which came lowest from 4 collinear starts in VASP's r²SCAN before it was relaxed, by 28 meV for each magnetic atom; longer and non-collinear orders weren't tried, and the real crystal's may differ", "in our DFT code's spheres, which differ from VASP's, its magnetic atoms nearest the interface have 2.3 µB on Cr, against 2.2 µB on Cr at the bare face; inside the slab they have 2.3 µB on Cr", "LaCrO₃'s cells are counted as magnetic ones, and its slab's moments needn't cancel", "LaCrO₃'s edges leave out spin–orbit coupling", "with spins started as in the bulk, the joined cell has 0.0 µB, and its parts 0.0"], "moments_of_the_structures_atoms_bohr_magnetons": [0.0, 0.0, -0.0, -0.0, 0.0, -0.0, 0.0, 0.0, 0.0, 0.0, -0.0, 0.0, -0.0, -0.0, -0.0, -0.0, -0.0, -0.0, 0.0, 0.0, 0.0, 0.0, 0.0, 0.0, 0.0, -0.0, 0.0, 0.0, 0.0, 0.0, 0.0, 0.0, 0.0, 0.0, 0.0, 0.0, 0.0, 0.0, 0.0, 0.0, 0.0, 0.0, 0.0, 0.0, 0.0, -0.0, 0.0, 0.0, 0.0, -0.0, -0.0, 0.0, 0.0, 0.0, -0.0, 0.0, 0.0, 0.0, 0.0, 0.0, -0.0, 0.0, -0.0, 0.0, -0.0, 0.0, -0.0, 0.0, -0.02, 0.01, -0.03, 0.05, -0.0, -0.03, 2.19, -2.17, -0.03, 0.0, -0.0, 0.04, 0.04, -0.0, -0.0, -0.02, -2.23, 2.25, -0.02, 0.0, 0.0, -0.01, 0.0, -0.0, -0.0, -0.01, 2.31, -2.28, -0.01, -0.0, 0.01, 0.0, 0.0, 0.0, -0.0, -0.01, -2.28, 2.31, -0.01, 0.0, 0.0, 0.0, 0.01, 0.0, 0.0, -0.01, 2.31, -2.28, -0.01, -0.0, -0.0, 0.0, 0.0, 0.0, -0.0, -0.0, -2.27, 2.29, -0.0, 0.0, 0.01, -0.01, 0.01, -0.0, 0.0, 0.0, 2.34, -2.32, -0.0, -0.0, 0.02, -0.01], "structure": {"cell_A": [[5.568, 0.0, 0.0], [0.584, 7.642, 0.0], [0.0, 0.0, 50.4]], "symbols": "O O O Zn Zn Sn Sn O O O O O O Zn Zn Sn Sn O O O O O O Zn Zn Sn Sn O O O O O O Zn Zn Sn Sn O O O O O O Zn Zn Sn Sn O O O O O O Zn Zn Sn Sn O O O O O O Zn Zn Sn Sn O O O O O La O Cr Cr O La O O O O La O Cr Cr O La O O O O La O Cr Cr O La O O O O La O Cr Cr O La O O O O La O Cr Cr O La O O O O La O Cr Cr O La O O O O La O Cr Cr O La O O", "substrate_atoms": 70, "positions_from_the_learned_potential_A": [[4.34, 4.9, 6.6], [0.67, 2.05, 6.91], [2.63, 7.43, 6.98], [0.09, 0.1, 7.61], [5.42, 3.66, 7.48], [2.41, 1.66, 7.8], [2.92, 5.56, 7.73], [2.57, 3.58, 8.43], [0.97, 5.89, 8.41], [4.17, 0.98, 8.6], [1.39, 0.93, 9.41], [3.76, 5.89, 9.54], [5.27, 3.55, 9.53], [3.11, 3.84, 10.32], [3.41, 7.62, 10.37], [5.67, 5.47, 10.25], [5.32, 1.67, 10.31], [5.53, 7.38, 11.04], [3.46, 2.05, 11.15], [1.68, 4.78, 11.34], [4.46, 4.78, 11.91], [0.67, 2.05, 12.1], [2.76, 7.38, 12.19], [6.15, 7.64, 12.95], [5.86, 3.82, 12.95], [2.55, 1.66, 12.95], [2.84, 5.48, 12.95], [2.47, 3.56, 13.7], [0.96, 5.88, 13.79], [4.16, 0.96, 13.98], [1.38, 0.96, 14.54], [3.74, 5.88, 14.73], [5.25, 3.56, 14.83], [3.08, 3.82, 15.58], [3.37, 7.64, 15.58], [5.63, 5.48, 15.58], [5.33, 1.66, 15.58], [5.55, 7.38, 16.33], [3.45, 2.05, 16.42], [1.67, 4.78, 16.62], [4.46, 4.78, 17.18], [0.67, 2.05, 17.37], [2.76, 7.38, 17.46], [6.15, 7.64, 18.21], [5.86, 3.82, 18.21], [2.55, 1.66, 18.21], [2.84, 5.48, 18.21], [2.47, 3.56, 18.97], [0.96, 5.88, 19.06], [4.16, 0.94, 19.26], [1.37, 0.95, 19.8], [3.77, 5.87, 20.01], [5.25, 3.56, 20.09], [3.12, 3.82, 20.8], [3.38, 7.64, 20.81], [5.65, 5.49, 20.87], [5.34, 1.66, 20.85], [5.58, 7.38, 21.68], [3.43, 2.05, 21.64], [1.75, 4.83, 21.8], [4.56, 4.77, 22.5], [0.61, 2.1, 22.64], [2.82, 7.39, 22.71], [5.46, 0.04, 23.62], [5.83, 3.79, 23.68], [2.51, 1.67, 23.39], [2.85, 5.49, 23.38], [2.43, 3.57, 24.06], [1.09, 5.95, 24.49], [4.06, 1.16, 24.62], [2.15, 5.49, 43.8], [3.66, 1.69, 43.78], [3.18, 7.28, 42.75], [5.72, 3.6, 42.88], [5.21, 1.65, 42.76], [0.52, 5.45, 42.85], [5.54, 7.22, 42.81], [2.76, 3.48, 42.69], [1.35, 5.63, 41.17], [1.28, 1.4, 41.8], [4.11, 5.17, 41.38], [4.21, 1.85, 41.12], [5.84, 7.41, 40.05], [2.31, 3.49, 40.0], [2.63, 1.65, 39.94], [2.84, 5.43, 39.98], [3.37, 7.39, 40.04], [5.49, 3.62, 39.98], [1.48, 5.76, 38.61], [1.04, 1.34, 38.78], [4.13, 5.19, 38.47], [3.91, 1.92, 38.49], [3.03, 7.35, 37.34], [0.37, 3.57, 37.28], [5.39, 1.65, 37.23], [5.68, 5.48, 37.23], [5.43, 7.39, 37.18], [2.77, 3.6, 37.13], [1.67, 5.76, 36.0], [1.31, 1.39, 35.98], [4.39, 5.21, 35.75], [4.16, 1.94, 35.73], [5.85, 7.42, 34.59], [2.35, 3.56, 34.54], [2.61, 1.65, 34.49], [2.9, 5.48, 34.49], [3.45, 7.39, 34.44], [5.52, 3.53, 34.39], [1.41, 5.74, 33.24], [1.06, 1.37, 33.25], [4.13, 5.19, 32.99], [3.91, 1.92, 33.01], [3.03, 7.35, 31.85], [0.37, 3.57, 31.8], [5.39, 1.65, 31.75], [5.68, 5.48, 31.75], [5.43, 7.39, 31.7], [2.77, 3.6, 31.65], [1.6, 5.78, 30.42], [1.31, 1.39, 30.49], [4.32, 5.24, 30.36], [4.17, 1.91, 30.24], [5.86, 7.43, 29.02], [2.42, 3.58, 29.16], [2.6, 1.69, 29.01], [2.93, 5.48, 29.01], [3.38, 7.41, 28.93], [5.53, 3.54, 28.96], [1.58, 5.52, 27.52], [1.09, 1.67, 27.72], [4.33, 5.14, 27.67], [3.93, 1.98, 27.48], [3.08, 7.45, 26.44], [5.59, 3.58, 25.72], [5.33, 1.62, 26.1], [5.58, 5.56, 26.07], [5.56, 7.39, 26.66], [2.71, 3.69, 26.37], [1.28, 1.16, 25.0], [3.84, 5.66, 25.15]], "relaxed_positions_A": [[4.34, 4.9, 6.6], [0.67, 2.05, 6.91], [2.63, 7.43, 6.98], [0.09, 0.1, 7.61], [5.42, 3.66, 7.48], [2.41, 1.66, 7.8], [2.92, 5.56, 7.73], [2.57, 3.58, 8.43], [0.97, 5.89, 8.41], [4.17, 0.98, 8.6], [1.39, 0.93, 9.41], [3.76, 5.89, 9.54], [5.27, 3.55, 9.53], [3.11, 3.84, 10.32], [3.41, 7.62, 10.37], [5.67, 5.47, 10.25], [5.32, 1.67, 10.31], [5.53, 7.38, 11.04], [3.46, 2.05, 11.15], [1.68, 4.78, 11.34], [4.46, 4.78, 11.91], [0.67, 2.05, 12.1], [2.76, 7.38, 12.19], [6.15, 7.64, 12.95], [5.86, 3.82, 12.95], [2.55, 1.66, 12.95], [2.84, 5.48, 12.95], [2.47, 3.56, 13.7], [0.96, 5.88, 13.79], [4.16, 0.96, 13.98], [1.38, 0.96, 14.54], [3.74, 5.88, 14.73], [5.25, 3.56, 14.83], [3.08, 3.82, 15.58], [3.37, 7.64, 15.58], [5.63, 5.48, 15.58], [5.33, 1.66, 15.58], [5.55, 7.38, 16.33], [3.45, 2.05, 16.42], [1.67, 4.78, 16.62], [4.46, 4.78, 17.18], [0.67, 2.05, 17.37], [2.76, 7.38, 17.46], [6.15, 7.64, 18.21], [5.86, 3.82, 18.21], [2.55, 1.66, 18.21], [2.84, 5.48, 18.21], [2.47, 3.56, 18.97], [0.96, 5.88, 19.06], [4.16, 0.95, 19.25], [1.37, 0.96, 19.8], [3.78, 5.88, 20.0], [5.25, 3.56, 20.09], [3.12, 3.82, 20.8], [3.38, 7.63, 20.8], [5.65, 5.49, 20.87], [5.33, 1.66, 20.85], [5.58, 7.38, 21.68], [3.43, 2.05, 21.63], [1.76, 4.86, 21.78], [4.56, 4.77, 22.51], [0.6, 2.1, 22.63], [2.85, 7.4, 22.71], [5.44, 0.04, 23.63], [5.79, 3.77, 23.7], [2.5, 1.67, 23.38], [2.85, 5.5, 23.38], [2.41, 3.58, 24.04], [1.12, 5.99, 24.51], [4.06, 1.17, 24.62], [2.12, 5.49, 43.76], [3.64, 1.69, 43.74], [3.16, 7.28, 42.72], [5.7, 3.61, 42.85], [5.19, 1.65, 42.72], [0.5, 5.45, 42.82], [5.52, 7.22, 42.78], [2.74, 3.48, 42.65], [1.33, 5.63, 41.14], [1.26, 1.41, 41.76], [4.09, 5.17, 41.34], [4.18, 1.85, 41.09], [5.82, 7.42, 40.02], [2.29, 3.5, 39.97], [2.6, 1.65, 39.9], [2.82, 5.43, 39.94], [3.34, 7.39, 40.0], [5.47, 3.62, 39.94], [1.46, 5.77, 38.58], [1.02, 1.35, 38.74], [4.11, 5.2, 38.44], [3.88, 1.92, 38.46], [3.0, 7.36, 37.3], [0.35, 3.57, 37.25], [5.37, 1.66, 37.2], [5.66, 5.48, 37.2], [5.41, 7.39, 37.15], [2.75, 3.6, 37.1], [1.65, 5.76, 35.96], [1.29, 1.39, 35.94], [4.36, 5.21, 35.71], [4.14, 1.94, 35.7], [5.83, 7.42, 34.56], [2.33, 3.57, 34.5], [2.58, 1.66, 34.46], [2.88, 5.48, 34.46], [3.42, 7.39, 34.41], [5.5, 3.53, 34.35], [1.39, 5.74, 33.2], [1.03, 1.37, 33.22], [4.11, 5.2, 32.95], [3.88, 1.92, 32.97], [3.0, 7.36, 31.82], [0.35, 3.57, 31.76], [5.37, 1.66, 31.72], [5.66, 5.48, 31.72], [5.41, 7.39, 31.66], [2.75, 3.6, 31.61], [1.56, 5.77, 30.4], [1.29, 1.4, 30.44], [4.29, 5.24, 30.33], [4.14, 1.9, 30.21], [5.84, 7.42, 29.02], [2.41, 3.6, 29.12], [2.59, 1.69, 28.98], [2.91, 5.47, 28.98], [3.35, 7.39, 28.9], [5.52, 3.54, 28.96], [1.56, 5.52, 27.48], [1.06, 1.68, 27.7], [4.33, 5.14, 27.65], [3.88, 1.98, 27.49], [3.07, 7.44, 26.4], [5.59, 3.57, 25.72], [5.33, 1.61, 26.14], [5.58, 5.54, 26.12], [5.55, 7.4, 26.65], [2.7, 3.67, 26.34], [1.29, 1.19, 25.01], [3.87, 5.65, 25.14]], "largest_force_eV_per_A": 0.039}, "notes_on_the_results": {"warnings": ["LaCrO₃'s bare levels, and so the dipole, are those of its partly filled plane, and may be far from a real surface's. So may the line-up, where the crystals hardly bond."]}, "run_times": ["structure search with the learned potential PET-MAD and D3 (140 atoms): 438 s on 16 vCPUs (AMD EPYC).", "r²SCAN+rVV10 potentials and edges of a bulk crystal in our DFT code, 2 runs (10 to 20 atoms): 10 to 41 s each on 16 vCPUs (AMD EPYC, Intel Xeon).", "HSE06 band edges of a bulk crystal in our DFT code, 2 runs (10 to 20 atoms): 19 to 23 s each on 16 vCPUs (AMD EPYC).", "r²SCAN+rVV10 relaxation of a slab in our DFT code, 5 runs (70 to 140 atoms): 64 to 1,941 s each on 16 vCPUs (Intel Xeon).", "r²SCAN+rVV10 single point of a slab in our DFT code, 5 runs (70 to 140 atoms): 73 to 841 s each on 16 vCPUs (Intel Xeon)."]}